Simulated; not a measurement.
{"property": "how strain changes a point defect's energies", "host": "silicon", "formula": "Si", "defect": "C on a site of Si paired with a vacancy of Si", "symbol": "C_Si–v_Si", "method": "Plane-wave PAW DFT, in a supercell of 256 sites with one k-point away from Γ, Gaussian smearing of 0.01 eV and no symmetry, at 0 K and without vibrations, dispersion or spin–orbit coupling. Each charge starts from its own lowest site, structure and spin, which a search of many sites, rebonded shapes and random moves had found in r²SCAN and HSE06, without strain and with an older build. Other low shapes or spins were tried again here, and any that came lower was taken. HSE06 relaxed the atoms to 0.005 eV/Å without strain, and to 0.01 at each strain of the series. DD-r²SCAN and r²SCAN each moved the atoms again, without strain. Each method has its own lattice and elastic constants, and its cutoff's middle is 390 eV in HSE06, 450 eV in DD-r²SCAN and 450 eV in r²SCAN. DD-r²SCAN is a dielectric-dependent global hybrid on r²SCAN, whose 8.5% of exact exchange is the inverse of r²SCAN's optical permittivity. G₀W₀ gives only the slope of the host's gap, on r²SCAN's orbitals and lattice and among 6×6×6 k-points, and warned that its gap or screening isn't converged. Each relaxed cell was searched for lower electronic states, with an open shell's net spin held. A strained one starts from the unstrained structure and magnetic order, so another form may come lower under strain. Dipoles come from the stress less the perfect supercell's, averaged over the defect's own symmetry. Charged formation energies have Kumagai and Oba's correction, with r²SCAN's static permittivity and its slope in the strain. Their dipoles take the band edge's own slope, in place of the program's estimated offset.", "known_error": "Against measurements, and as a share of their mean size, HSE06 missed the volumes of 12 dopants in Si, Ge, GaAs and diamond by 20% on average, the pressure shifts of 16 levels in Si, Ge, GaAs and InP by 19%, and the traceless dipoles of 6 defects in Si and diamond by 26%, with every clear sign right. Most of those levels' shifts are largely the band's own. No other host was checked, and so no oxide or nitride.", "definitions": "Strain and stress are positive in tension. The conventional cell's a lies along x and its b in the plane of x and y, and tensors are listed as xx, yy, zz, yz, xz and xy. The elastic dipole is minus the formation energy's slope in the strain, with the atoms' chemical potentials fixed. The relaxation volume is that energy's slope in the pressure, where 1 Å³ is 6.24 meV/GPa. It's the crystal's change of volume at a fixed number of sites. An atom's listed neighbours are only its nearest, and may leave out bonds that are over about a tenth longer. So these volumes and the series leave out the new site that a vacancy's atom may take elsewhere, which its formation volume and enthalpy would include. A charged defect's values depend on where its electrons go, and have the Fermi level tied to the valence band's top unless they name the conduction band. Where a strain splits either edge, dipoles and slopes take its mean, while the series takes the highest valence state and the lowest conduction one. Under biaxial strain the crystal is a film on the named plane with a free face, and under uniaxial stress a bar along the named direction with free sides, both by linear elasticity. Slopes are for the printed orientation under each equivalent plane or direction. The series takes at each sign the one that lowers the energy most, as if the defect could turn. Each charge is oriented and turned by itself, so the difference of two charges' printed slopes needn't be a level's.", "notes": ["At the charge 0: Another spin lay close in the search, so the spin is uncertain.", "By the search it can also take the charge -2, at which it wasn't strained.", "At a biaxial strain of -2% in HSE06, the charge +1 may have changed its form, as an atom moved 0.42 Å.", "At a biaxial strain of -1% in HSE06, the charge +1 may have changed its form, as an atom moved 0.40 Å and its energy is 27 meV lower than the stresses account for.", "At a uniaxial strain of -1% in HSE06, the charge +1 may have changed its form, as an atom moved 0.42 Å and its energy is 24 meV lower than the stresses account for."], "host_crystal": {"space_group": "Fd-3m", "a_b_c_Å": {"HSE06": [5.439, 5.439, 5.439], "DD-r²SCAN": [5.438, 5.438, 5.438], "r²SCAN": [5.444, 5.444, 5.444]}, "volume_per_atom_Å3": {"HSE06": 20.11, "DD-r²SCAN": 20.1, "r²SCAN": 20.17}, "bulk_modulus_GPa": {"HSE06": 98, "DD-r²SCAN": 99, "r²SCAN": 97}, "elastic_constants_in_HSE06_GPa": {"C11": 169, "C12": 63, "C44": 81}, "band_gap_eV": {"HSE06": 1.14, "DD-r²SCAN": 1.13, "r²SCAN": 0.77}, "gap_under_pressure_meV_per_GPa": {"HSE06": -17.8, "DD-r²SCAN": -17.0, "r²SCAN": -17.7, "G₀W₀": -15.4}, "dipole_to_add_per_unit_charge_for_the_conduction_band_in_HSE06_eV": [-1.7, -1.7, -1.7, 0.0, 0.0, 0.0]}, "states": [{"charge": 1, "net_spin_μB": 1, "structure_in_HSE06": {"point_group_within_0.04_Å": "3m", "in_words": "One C has 3 Si at 1.91 Å, and lies 0.56 Å from a site of Si, which in the perfect crystal has 4 neighbours at a mean 2.35 Å. A site of Si, which in the perfect crystal has 4 neighbours at a mean 2.35 Å, is empty, with 3 Si at 2.26 to 2.29 Å and 1 C at 2.92 Å from its middle. The host's other largest moves are Si by 0.33 Å, Si by 0.33 Å and Si by 0.33 Å. The largest moments, in μB, are 0.47 on C.", "nearest_atoms_Å": ["C 0.84 0.84 -0.84", "Si 1.75 -0.56 -1.75", "Si -0.56 1.75 -1.75", "Si 1.75 1.75 0.56", "Si 0.38 -2.19 2.19", "Si -2.19 -2.20 -0.38", "Si -2.20 0.39 2.20"]}, "Bader_charges_and_volumes_in_HSE06": "C -2.22 e and 22.5 Å³", "elastic_dipole_eV": {"HSE06": [-14.6, -14.6, -14.6, -7.2, -7.2, 7.2], "DD-r²SCAN": [-14.5, -14.5, -14.5, -7.1, -7.1, 7.1], "r²SCAN": [-14.4, -14.4, -14.4, -6.9, -6.9, 6.9]}, "relaxation_volume_Å3": {"HSE06": -23.9, "DD-r²SCAN": -23.5, "r²SCAN": -23.8}, "relaxation_volume_with_the_Fermi_level_at_the_conduction_band_Å3": {"HSE06": -26.7, "DD-r²SCAN": -26.2, "r²SCAN": -26.6}, "slopes_of_the_formation_energy": {"meV_per_%_of_biaxial_strain": {"(0 0 1), (0 1 0), (1 0 0)": {"HSE06": 184, "DD-r²SCAN": 184, "r²SCAN": 182}}, "meV_per_%_of_strain_under_uniaxial_stress": {"[1 1 0], [1 0 -1], [0 1 -1]": {"HSE06": 9, "DD-r²SCAN": 10, "r²SCAN": 12}, "[1 -1 0], [0 1 1], [1 0 1]": {"HSE06": 163, "DD-r²SCAN": 162, "r²SCAN": 159}}}}, {"charge": 0, "net_spin_μB": 0, "structure_in_HSE06": {"point_group_within_0.04_Å": "m", "in_words": "One C has 3 Si at 1.90 to 1.91 Å, and lies 0.56 Å from a site of Si, which in the perfect crystal has 4 neighbours at a mean 2.35 Å. A site of Si, which in the perfect crystal has 4 neighbours at a mean 2.35 Å, is empty, with 2 Si at 2.00 Å, 1 Si at 2.41 Å and 1 C at 2.92 Å from its middle. The host's other largest moves are Si by 0.47 Å, Si by 0.47 Å, Si by 0.33 Å and Si by 0.33 Å. The largest moments, in μB, are -0.46 on C and 0.46 on Si.", "nearest_atoms_Å": ["C -0.84 0.85 0.84", "Si -1.74 1.76 -0.56", "Si -1.74 -0.57 1.74", "Si 0.56 1.76 1.74", "Si -0.17 -2.21 -1.90", "Si 1.90 -2.21 0.17", "Si 2.24 0.52 -2.24"]}, "Bader_charges_and_volumes_in_HSE06": "C -2.22 e and 22.2 Å³", "elastic_dipole_eV": {"HSE06": [-21.1, -12.3, -21.1, 4.1, -12.2, -4.1], "DD-r²SCAN": [-20.5, -12.0, -20.5, 3.9, -11.8, -3.9], "r²SCAN": [-20.0, -12.0, -20.0, 3.9, -11.2, -3.9]}, "relaxation_volume_Å3": {"HSE06": -29.7, "DD-r²SCAN": -28.6, "r²SCAN": -28.7}, "slopes_of_the_formation_energy": {"meV_per_%_of_biaxial_strain": {"(0 0 1), (1 0 0)": {"HSE06": 178, "DD-r²SCAN": 175, "r²SCAN": 174}, "(0 1 0)": {"HSE06": 330, "DD-r²SCAN": 321, "r²SCAN": 312}}, "meV_per_%_of_strain_under_uniaxial_stress": {"[1 1 0], [0 1 -1]": {"HSE06": 126, "DD-r²SCAN": 124, "r²SCAN": 122}, "[1 -1 0], [0 1 1]": {"HSE06": 40, "DD-r²SCAN": 40, "r²SCAN": 40}, "[1 0 -1]": {"HSE06": 24, "DD-r²SCAN": 25, "r²SCAN": 27}, "[1 0 1]": {"HSE06": 284, "DD-r²SCAN": 276, "r²SCAN": 265}}}}, {"charge": -1, "net_spin_μB": 1, "structure_in_HSE06": {"point_group_within_0.04_Å": "m", "in_words": "One C has 3 Si at 1.86 Å, and lies 0.48 Å from a site of Si, which in the perfect crystal has 4 neighbours at a mean 2.35 Å. A site of Si, which in the perfect crystal has 4 neighbours at a mean 2.35 Å, is empty, with 2 Si at 1.98 Å, 1 Si at 2.40 Å and 1 C at 2.84 Å from its middle. The host's other largest moves are Si by 0.49 Å, Si by 0.49 Å, Si by 0.39 Å and Si by 0.39 Å. The largest moments, in μB, are 0.47 on Si.", "nearest_atoms_Å": ["C -0.82 0.82 0.82", "Si -1.74 1.75 -0.50", "Si -1.74 -0.51 1.74", "Si 0.50 1.75 1.74", "Si -0.17 -2.18 -1.86", "Si 1.86 -2.18 0.17", "Si 2.22 0.53 -2.22"]}, "Bader_charges_and_volumes_in_HSE06": "C -2.56 e and 23.2 Å³", "elastic_dipole_eV": {"HSE06": [-22.9, -14.0, -22.9, 4.8, -13.3, -4.8], "DD-r²SCAN": [-22.4, -13.6, -22.4, 4.7, -13.0, -4.7], "r²SCAN": [-21.7, -13.5, -21.7, 4.7, -12.6, -4.7]}, "relaxation_volume_Å3": {"HSE06": -32.6, "DD-r²SCAN": -31.5, "r²SCAN": -31.4}, "relaxation_volume_with_the_Fermi_level_at_the_conduction_band_Å3": {"HSE06": -29.8, "DD-r²SCAN": -28.8, "r²SCAN": -28.6}, "slopes_of_the_formation_energy": {"meV_per_%_of_biaxial_strain": {"(0 0 1), (1 0 0)": {"HSE06": 199, "DD-r²SCAN": 196, "r²SCAN": 193}, "(0 1 0)": {"HSE06": 354, "DD-r²SCAN": 348, "r²SCAN": 336}}, "meV_per_%_of_strain_under_uniaxial_stress": {"[1 1 0], [0 1 -1]": {"HSE06": 144, "DD-r²SCAN": 142, "r²SCAN": 141}, "[1 -1 0], [0 1 1]": {"HSE06": 42, "DD-r²SCAN": 41, "r²SCAN": 40}, "[1 0 -1]": {"HSE06": 24, "DD-r²SCAN": 24, "r²SCAN": 24}, "[1 0 1]": {"HSE06": 307, "DD-r²SCAN": 301, "r²SCAN": 291}}}}], "levels": [{"transition": "(+1/0)", "above_the_valence_band_eV": {"HSE06": 0.21, "DD-r²SCAN": 0.18, "r²SCAN": 0.07}, "growth_of_its_distance_from_the_valence_band_meV_per_GPa": {"HSE06": -36, "DD-r²SCAN": -32, "r²SCAN": -31}, "growth_of_its_distance_from_the_conduction_band_meV_per_GPa": {"HSE06": 19, "DD-r²SCAN": 15, "r²SCAN": 13}}, {"transition": "(0/-1)", "above_the_valence_band_eV": {"HSE06": 0.6, "DD-r²SCAN": 0.6, "r²SCAN": 0.42}, "growth_of_its_distance_from_the_valence_band_meV_per_GPa": {"HSE06": -18, "DD-r²SCAN": -18, "r²SCAN": -17}, "growth_of_its_distance_from_the_conduction_band_meV_per_GPa": {"HSE06": 0, "DD-r²SCAN": 1, "r²SCAN": -1}}], "agreement_of_the_methods": "Each of the defect's volumes and slopes has 3 methods. Of the 23 that aren't close to zero, they agree on every sign, and their range is a median 4% of the largest size. They agree on the order of the charges' volumes.", "series_in_HSE06": {"hydrostatic_pressure": {"volume_change_%": [-1.5, 0.0, 1.5], "pressure_GPa": [1.52, 0.0, -1.42], "band_gap_eV": [1.109, 1.136, 1.162], "charge_+1": {"change_in_formation_energy_meV": [-237, 0, 202], "the_same_at_the_conduction_band_meV": [-264, 0, 228], "mean_distance_from_C_to_its_3_nearest_Si_Å": [1.896, 1.905, 1.914], "mean_distance_from_an_empty_site_of_Si_to_its_neighbours_Å": [2.368, 2.434, 2.495]}, "charge_0": {"change_in_formation_energy_meV": [-288, 0, 257], "mean_distance_from_C_to_its_3_nearest_Si_Å": [1.896, 1.905, 1.915], "mean_distance_from_an_empty_site_of_Si_to_its_neighbours_Å": [2.287, 2.331, 2.378]}, "charge_-1": {"change_in_formation_energy_meV": [-316, 0, 284], "mean_distance_from_C_to_its_3_nearest_Si_Å": [1.854, 1.86, 1.865], "mean_distance_from_an_empty_site_of_Si_to_its_neighbours_Å": [2.252, 2.298, 2.345]}, "(+1/0)_above_the_valence_band_eV": [0.159, 0.21, 0.265], "(0/-1)_above_the_valence_band_eV": [0.574, 0.602, 0.629]}, "biaxial_strain_on_(0 0 1)_unless_another_is_named": {"strain_%": [-2.0, -1.0, 0.0, 1.0, 2.0], "stress_GPa": [-3.92, -1.9, 0.0, 1.8, 3.49], "volume_change_per_unit_strain": 1.26, "band_gap_eV": [0.89, 1.015, 1.136, 0.965, 0.799], "rise_of_the_valence_top_beyond_its_mean_slope_meV": [97, 46, 0, 86, 169], "what_spin–orbit_coupling_would_add_to_that_rise_meV": [0, 0, 0, -14, -16], "charge_+1": {"change_in_formation_energy_meV": [-538, -233, 0, 241, 433], "the_same_at_the_conduction_band_meV": [-784, -354, 0, 70, 96], "mean_distance_from_C_to_its_3_nearest_Si_Å": [1.89, 1.897, 1.905, 1.913, 1.92], "mean_distance_from_an_empty_site_of_Si_to_its_neighbours_Å": [2.358, 2.386, 2.434, 2.486, 2.535]}, "charge_0": {"plane": ["(0 1 0)", "(0 1 0)", null, "(0 0 1)", "(0 0 1)"], "change_in_formation_energy_meV": [-764, -356, 0, 159, 285], "mean_distance_from_C_to_its_3_nearest_Si_Å": [1.889, 1.898, 1.905, 1.913, 1.92], "mean_distance_from_an_empty_site_of_Si_to_its_neighbours_Å": [2.273, 2.3, 2.331, 2.369, 2.41]}, "charge_-1": {"plane": ["(0 1 0)", "(0 1 0)", null, "(0 0 1)", "(0 0 1)"], "change_in_formation_energy_meV": [-903, -425, 0, 95, 158], "mean_distance_from_C_to_its_3_nearest_Si_Å": [1.851, 1.855, 1.86, 1.865, 1.87], "mean_distance_from_an_empty_site_of_Si_to_its_neighbours_Å": [2.237, 2.266, 2.298, 2.338, 2.379]}, "(+1/0)_above_the_valence_band_eV": [-0.016, 0.087, 0.21, 0.128, 0.061], "notes": ["At -2%, (+1/0) lies in the valence band, so the charge +1 isn't stable in the gap there, though the supercell holds it."], "(0/-1)_above_the_valence_band_eV": [0.464, 0.534, 0.602, 0.538, 0.476]}, "uniaxial_stress_along_[1 1 0]_unless_another_is_named": {"strain_%": [-1.0, 0.0, 1.0], "stress_GPa": [-1.76, 0.0, 1.7], "volume_change_per_unit_strain": 0.59, "band_gap_eV": [1.027, 1.136, 1.048], "rise_of_the_valence_top_beyond_its_mean_slope_meV": [74, 0, 40], "what_spin–orbit_coupling_would_add_to_that_rise_meV": [-13, 0, -5], "charge_+1": {"direction": ["[1 -1 0]", null, "[1 1 0]"], "change_in_formation_energy_meV": [-161, 0, 41], "the_same_at_the_conduction_band_meV": [-270, 0, -47], "mean_distance_from_C_to_its_3_nearest_Si_Å": [1.9, 1.905, 1.907], "mean_distance_from_an_empty_site_of_Si_to_its_neighbours_Å": [2.406, 2.434, 2.452]}, "charge_0": {"direction": ["[1 0 1]", null, "[1 0 -1]"], "change_in_formation_energy_meV": [-294, 0, 15], "mean_distance_from_C_to_its_3_nearest_Si_Å": [1.901, 1.905, 1.908], "mean_distance_from_an_empty_site_of_Si_to_its_neighbours_Å": [2.319, 2.331, 2.349]}, "charge_-1": {"direction": ["[1 0 1]", null, "[1 0 -1]"], "change_in_formation_energy_meV": [-391, 0, -24], "mean_distance_from_C_to_its_3_nearest_Si_Å": [1.856, 1.86, 1.861], "mean_distance_from_an_empty_site_of_Si_to_its_neighbours_Å": [2.286, 2.298, 2.316]}, "(+1/0)_above_the_valence_band_eV": [0.077, 0.21, 0.184], "(0/-1)_above_the_valence_band_eV": [0.506, 0.602, 0.564]}}, "run_times": ["r²SCAN relaxation and search for lower states of the perfect supercell, in the DFT code (256 atoms): 158 s on 16 vCPUs (AMD EPYC).", "r²SCAN relaxation, in the DFT code, 7 runs (255 atoms): 196 to 1,163 s each on 8 vCPUs (AMD EPYC, Intel Xeon).", "HSE06 relaxation and search for lower states of the perfect supercell, in the DFT code (256 atoms): 30 s on one H200.", "HSE06 relaxation and search for lower states, in the DFT code, 3 runs (255 atoms): 2,879 to 3,176 s each on 16 vCPUs (AMD EPYC 9755, Intel Xeon).", "HSE06 relaxations and searches for lower states under strain of the perfect supercell, in the DFT code, 3 runs (256 atoms): 59 to 105 s each on one H100.", "HSE06 relaxations and searches for lower states under strain of the perfect supercell, in the DFT code, 4 runs (256 atoms): 56 to 65 s each on one H200.", "HSE06 relaxations and searches for lower states under strain, in the DFT code, 3 runs (255 atoms): 10,048 to 15,552 s each on 16 vCPUs (AMD EPYC, Intel Xeon 6975P-C).", "HSE06 relaxation and search for lower states, in the DFT code (255 atoms): 63 s on one H100.", "HSE06 relaxation, in the DFT code, 2 runs (255 atoms): 443 to 707 s each on 16 vCPUs (AMD EPYC 9R45, Intel Xeon).", "DD-r²SCAN relaxation and search for lower states of the perfect supercell, in the DFT code (256 atoms): 47 s on one H200.", "DD-r²SCAN relaxation and search for lower states, in the DFT code, 3 runs (255 atoms): 54 to 70 s each on one H100.", "r²SCAN relaxation and search for lower states, in the DFT code, 3 runs (255 atoms): 271 to 779 s each on 16 vCPUs (AMD EPYC, Intel Xeon)."]}